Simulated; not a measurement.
{"material": "A monolayer of TiOF₂, of NbOI₂'s type, with 180° walls", "method": "Plane-wave PAW DFT in VASP, with static nuclei and no spin or spin–orbit coupling, for a free-standing layer. The layer's type of structure is assumed, and it may never have been made in that form. The FFT grids are set by hand, so that compared runs share them, and VASP warns wherever one is under its accurate size.", "definitions": "The layer has metal–oxygen chains along x, which halogens bridge along y, in a rectangular cell of 8 atoms. Its polar shift is the metals' along x, from midway between their oxygens. The pairing is the difference between the long and short metal–metal distances along y.", "known_errors": ["These walls weren't checked against measurements. Their energy follows the depth of the polar well, which differs widely between the methods."], "doubts": ["Some of these results are doubtful; see the notes after them."], "notes_on_the_results": {"doubts": ["No result for r²SCAN+rVV10: The polar form falls to a lower one when it's shaken, so its walls weren't calculated.", "No result for PBEsol: The polar form falls to a lower one when it's shaken, so its walls weren't calculated.", "No result for LDA: The polar form falls to a lower one when it's shaken, so its walls weren't calculated."]}, "run_times": ["r²SCAN+rVV10 relaxation in VASP, 4 runs (8 atoms): 473 to 1,869 s each on 16 vCPUs (AMD EPYC).", "r²SCAN+rVV10 relaxation in VASP, 2 runs (8 atoms): 400 to 1,830 s each on 32 vCPUs (AMD EPYC).", "PBEsol relaxation in VASP, 2 runs (8 atoms): 316 to 1,068 s each on 8 vCPUs (AMD EPYC, Intel Xeon).", "PBEsol relaxation in VASP, 2 runs (8 atoms): 583 to 1,901 s each on 16 vCPUs (AMD EPYC).", "LDA relaxation in VASP, 2 runs (8 atoms): 240 to 886 s each on 8 vCPUs (AMD EPYC, Intel Xeon).", "LDA relaxation in VASP (8 atoms): 1,760 s on 16 vCPUs (AMD EPYC)."]}